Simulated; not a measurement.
{"formula": "Ca2MoN3", "space_group": "P-1", "property": "Bader charges", "method": {"name": "r²SCAN, with Bader's analysis of the density", "program": "our DFT code", "known_error": "In our tests on over 100 crystals, our DFT code's and VASP's mean charges of an element differed by 0.01 e in the median, and by about 0.3 e at most, in perchlorates, where our DFT code's match a calculation with all the electrons."}, "notes": ["Sites are numbered by element in the order of the structure's list, and are given only where an element's atoms differ by 0.05 e or more.", "A Bader charge is not an oxidation state: in a salt it's usually smaller, and in an alloy it also counts how the atoms share the space.", "Our own script averages the atoms' charges, and gives any maximum of the density on a bond between two like atoms of a non-metal or metalloid to those atoms.", "The remaining notes are on the crystal's structure and ground state.", "The gap in r²SCAN is typically 20 to 30% too narrow, by our tests."], "caution": "The crystal's structure or ground state is in some doubt; see the notes after the results.", "structure": {"cell": {"a": 5.768, "b": 5.921, "c": 6.493, "alpha": 72.14, "beta": 67.89, "gamma": 63.08}, "sites": [["Ca", "2i", 0.0857, 0.1948, 0.1894], ["Ca", "2i", 0.3467, 0.5578, 0.2895], ["Mo", "2i", 0.3452, 0.0625, 0.6983], ["N", "2i", 0.0759, 0.3751, 0.7604], ["N", "2i", 0.3121, 0.8823, 0.4941], ["N", "2i", 0.4267, 0.8179, 0.9359]], "relaxed_in": "r²SCAN", "starting_structure": "a guess, made by putting other elements into another crystal's structure, and relaxing or resizing it with learned potentials"}, "values": {"mean_charges_e": {"Ca": 1.5, "Mo": 1.77, "N": -1.59}, "charges_of_unlike_sites_e": {"N1": -1.63, "N2": -1.61, "N3": -1.53}, "mean_basin_volumes_Å3": {"Ca": 12.9, "Mo": 12.8, "N": 17.3}}, "ground_state": {"method": "r²SCAN", "program": "our DFT code", "energy_above_hull_meV_per_atom": 68, "magnetic_order": "none"}, "notes_on_the_results": {"notes": ["The remaining notes are on the crystal's structure and ground state.", "Learned potentials relaxed some other structures of this formula and put them higher, and DFT didn't calculate them, so one may still be lower."]}, "run_times": {"this_property": ["Our DFT code, r²SCAN single point with Bader charges (12 atoms, 210 k-points): 12 s on 16 vCPUs (AMD EPYC)."]}}